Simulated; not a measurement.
{"material": "Pm-3m MgAg(100) on F-43m GaSb(110)", "family": "metals on semiconductors and insulators", "design": {"substrate": "GaSb", "film": "MgAg", "fit": 1}, "method": "One abrupt interface between two stoichiometric slabs in vacuum, at 0 K, with the film strained to the substrate. Indices are on the axes of each space group's standard setting. Each crystal was relaxed beforehand in r²SCAN+rVV10 in VASP. The learned potential PET-MAD ranked its faces and endings, and with D3 chose the arrangement, and but for magnetic metals and some other magnets set the film's thinning and inner displacements and each slab's far face, which DFT holds as they are. r²SCAN+rVV10 in our DFT code (PAW, 480 eV, dipole correction) relaxed up to 6 Å on each side of the interface, and the same atoms of each slab alone, for up to three pairs of endings. The values are those of the pair with the highest work of separation less the cost of its two cuts, which is the potential's less what the bare slabs gain in DFT. Band edges are those of the unstrained bulk crystals in HSE06, plus any spin–orbit shift from r²SCAN in VASP, lined up by the atoms' potentials in each slab's middle, and followed to the interface along any field there.", "check_against_measurements": {"summary": "The barriers were compared with published measurements on 249 pairs, whatever face was measured and with a pair's two barriers related by its measured gap, and were 0.45 eV off for electrons and 0.53 for holes (root mean square), with the largest misses on wide gaps. Their differences between two substrates under one metal beat predicting none, though for electrons only narrowly without the gaps of over 5 eV, but those between two metals on one substrate didn't: they were 0.44 eV off against 0.38, though 70% of those measured at 0.2 eV or more had the right sign. The works were compared with those of 62 pairs, mostly from liquid drops on ceramics or glass and then raised by 28% (the median by which the solid metals' calculated surface energies exceed their liquids' measured surface tensions), and were 0.76 J/m² too high on average, most of all on nitrides, SiC and diamond, and their differences were worse than predicting none (1.04 against 0.54 J/m²). The dipole is unchecked. Where two metals' barriers were calculated to differ by 0.65 eV or more, the measured difference was typically a third of that, so a ranking of metals is the calculation's, and may not hold in real contacts. The 25 electron barriers that were calculated at 0.6 eV or less, with 1.5 eV or more for holes, were 0.5 eV too low on average. About a fifth of the library was added after this comparison: most of its magnets, ordered alloys and semimetals, every crystal of over 24 atoms, and those with Pr, Nd or a noble gas. Eleven electron barriers with those metals, seven of them Cr's, were then 0.77 eV off, or 0.43 without Cr on BN, which was 2.2 eV too low. Three more were stopped unfinished.", "properties": {"electron barrier": {"bar": "missed, with an error in a change of substrate of 0.63 eV, against a bar of 0.40 and 1.31 for predicting no change", "least_change_taken_as_resolved": "0.65 eV"}, "hole barrier": {"bar": "missed, with an error in a change of substrate of 0.80 eV, against a bar of 0.40 and 1.71 for predicting no change", "least_change_taken_as_resolved": "0.8 eV"}}, "failed": {"a barrier's change between two metals on one substrate": "an error of 0.44 eV, against a bar of 0.40 and 0.38 for predicting no change", "work of separation": "an error in a change of 1.04 J/m², against a bar of 0.45 and 0.54 for predicting no change"}}, "warnings": ["Nothing tests how far the two crystals would react in time, or whether this interface could be grown. Other faces, endings or oxygen contents can give very different values."], "caution": "Some of these results are doubtful; see the notes after them.", "substrate": {"formula": "GaSb", "space_group": "F-43m", "lattice_lengths_A": [6.11, 6.11, 6.11], "face": "(110)", "cells_in_the_ending": 1, "outer_planes_before_relaxing": "GaSb, GaSb at 2.2 Å", "on_the_relaxed_bare_face": "each element's outermost atom lies at a depth of 0.0 Å for Sb and 0.8 Å for Ga", "hse06_gap_eV": 0.61, "r2scan_rvv10_gap_without_spin_orbit_coupling_eV": 0.49, "spin_orbit_coupling_included": true, "bare_ionisation_energy_eV": 4.56, "bare_electron_affinity_eV": 3.94}, "film": {"formula": "MgAg", "space_group": "Pm-3m", "lattice_lengths_A": [3.286, 3.286, 3.286], "face": "(100)", "cells_in_the_ending": 1, "outer_planes_before_relaxing": "Ag, Mg at 1.6 Å", "on_the_relaxed_bare_face": "each element's outermost atom lies at a depth of 0.0 Å for Ag and 1.5 Å for Mg", "note": "The lattice lengths are the unstrained crystal's, and the bare levels the strained film's.", "bare_work_function_eV": 4.26}, "fit": "12 cells of MgAg(100) on 5 of GaSb(110), with [01-3] along [1-11], in 132.0 Å² and 206 atoms; the film is strained by +3.9% and −2.0% in the plane and −1.1% along its normal", "values": {"electron_barrier_eV": 0.55, "hole_barrier_eV": 0.06, "work_of_separation_J_per_m2": 1.22, "shortest_distance_across_A": 2.53, "interface_dipole_eV": -0.23}, "standard_errors": {"work_of_separation_J_per_m2": 0.07, "interface_dipole_eV": 0.39, "shortest_distance_across_A": 0.04}, "definitions": {"electron_barrier_eV": "The substrate's conduction edge less the Fermi level.", "hole_barrier_eV": "The Fermi level less the substrate's valence edge.", "work_of_separation_J_per_m2": "The energy to part the interface into two relaxed slabs, with the film still strained.", "shortest_distance_across_A": "The shortest distance between an atom of the substrate and one of the film.", "interface_dipole_eV": "How far joining raises the film's levels against the substrate's, from where a common vacuum level puts them.", "standard_errors": "Rough allowances for tied endings, a field in a slab, charge in r²SCAN's bands or a semimetal's gap on the k-mesh. They aren't statistical, and leave out the method's own error."}, "search": ["the learned potential PET-MAD, with D3's dispersion, relaxed 32 placings of 2 pairs of endings, and has a work of separation of 1.23 J/m² for this one", "GaSb ends, before relaxing and in one cell of its face, in GaSb, GaSb at 2.2 Å", "MgAg ends, before relaxing and in one cell of its face, in Ag, Mg at 1.6 Å"], "other_endings": ["in the same DFT with MgAg ending in Mg, Ag at 1.6 Å, which ranks 0.11 J/m² behind: electron barrier 0.55 eV, hole barrier 0.07 eV, dipole −1.00 eV and work of separation 1.09 J/m², with a bare work function of 3.49 eV for MgAg and Mg–Ga nearest across (its joined cell's furthest atom, of Ga, moved 0.40 Å)", "another pair of endings ties with the first, in this ranking or in the potential's alone, so its values could have come first"], "bonding": "shortest distance across 2.53 Å (Ag–Ga, the film's atom first); contacts within 1.17 times their covalent radii and 0.7 Å of both atoms' shortest: Ag–Ga 9.1 per nm² at 2.53–3.10 Å, Ag–Sb 9.1 per nm² at 2.66–3.28 Å, Mg–Ga 0.8 per nm² at 2.86 Å", "structure": {"cell_A": [[-8.64, 6.11, 0.0], [-4.32, -12.219, 0.0], [0.0, 0.0, 50.4]], "symbols": "Ga Sb Ga Sb Ga Sb Ga Sb Ga Sb Ga Sb Ga Sb Ga Sb Ga Sb Ga Sb Ga Sb Ga Sb Ga Sb Ga Sb Ga Sb Ga Sb Ga Sb Ga Sb Ga Sb Ga Sb Ga Sb Ga Sb Ga Sb Ga Sb Ga Sb Ga Sb Ga Sb Ga Sb Ga Sb Ga Sb Ga Sb Ga Sb Ga Sb Ga Sb Ga Sb Ga Sb Ga Sb Ga Sb Ga Sb Ga Sb Ga Sb Ga Sb Ga Sb Ga Sb Ga Sb Ga Sb Ga Sb Ga Sb Ga Sb Ga Sb Ga Sb Ga Sb Ga Sb Ga Sb Ga Sb Mg Ag Mg Ag Mg Ag Mg Ag Mg Ag Mg Ag Mg Ag Mg Ag Mg Ag Mg Ag Mg Ag Mg Ag Mg Ag Mg Ag Mg Ag Mg Ag Mg Ag Mg Ag Mg Ag Mg Ag Mg Ag Mg Ag Mg Ag Mg Ag Mg Ag Mg Ag Mg Ag Mg Ag Mg Ag Mg Ag Mg Ag Mg Ag Mg Ag Mg Ag Mg Ag Mg Ag Mg Ag Mg Ag Mg Ag Mg Ag Mg Ag Mg Ag Mg Ag Mg Ag Mg Ag Mg Ag Mg Ag Mg Ag", "substrate_atoms": 110, "positions_from_the_learned_potential_A": [[-4.33, -5.65, 8.45], [-6.49, -4.37, 7.67], [-6.48, -3.08, 10.01], [-4.32, -1.54, 10.14], [-8.64, -6.1, 12.28], [-6.48, -4.56, 12.24], [-6.48, -3.05, 14.43], [-8.64, -1.53, 14.43], [-8.64, -6.11, 16.59], [-6.48, -4.58, 16.59], [-6.48, -3.05, 18.75], [-8.64, -1.53, 18.75], [-8.64, -6.11, 20.91], [-6.48, -4.58, 20.91], [-6.48, -3.05, 23.07], [-8.64, -1.53, 23.07], [-8.65, -6.14, 25.3], [-6.51, -4.6, 25.25], [-6.52, -3.08, 27.41], [-8.64, -1.51, 27.36], [-8.93, -7.4, 30.33], [-6.26, -3.83, 30.0], [-4.33, 0.46, 8.45], [-6.49, 1.74, 7.67], [-6.48, 3.03, 10.01], [-8.64, -7.65, 10.14], [-8.64, 0.01, 12.28], [-6.48, 1.55, 12.24], [-6.48, 3.05, 14.43], [-8.64, 4.58, 14.43], [-8.64, 0.0, 16.59], [-6.48, 1.53, 16.59], [-6.48, 3.05, 18.75], [-8.64, 4.58, 18.75], [-8.64, 0.0, 20.91], [-6.48, 1.53, 20.91], [-6.48, 3.05, 23.07], [-8.64, 4.58, 23.07], [-8.64, 0.01, 25.2], [-6.47, 1.5, 25.17], [-6.44, 3.11, 27.22], [-8.59, 4.62, 27.37], [-8.61, -0.08, 29.58], [-6.42, 1.57, 29.36], [-8.65, 0.46, 8.45], [-2.17, -4.37, 7.67], [-2.16, -3.08, 10.01], [-8.64, 4.57, 10.14], [-4.32, -6.1, 12.28], [-2.16, -4.56, 12.24], [-2.16, -3.05, 14.43], [-4.32, -1.53, 14.43], [-4.32, -6.11, 16.59], [-2.16, -4.58, 16.59], [-2.16, -3.05, 18.75], [-4.32, -1.53, 18.75], [-4.32, -6.11, 20.91], [-2.16, -4.58, 20.91], [-2.16, -3.05, 23.07], [-4.32, -1.53, 23.07], [-4.35, -6.11, 25.22], [-2.17, -4.6, 25.2], [-2.09, -3.04, 27.33], [-4.31, -1.6, 27.25], [-4.46, -5.99, 29.51], [-2.17, -4.66, 29.42], [-4.33, -11.76, 8.45], [-6.49, -10.48, 7.67], [-6.48, -9.19, 10.01], [-4.32, -7.65, 10.14], [-4.32, 0.01, 12.28], [-6.48, -10.67, 12.24], [-6.48, -9.16, 14.43], [-8.64, -7.64, 14.43], [-4.32, 0.0, 16.59], [-2.16, 1.53, 16.59], [-6.48, -9.16, 18.75], [-8.64, -7.64, 18.75], [-4.32, 0.0, 20.91], [-2.16, 1.53, 20.91], [-6.48, -9.16, 23.07], [-8.64, -7.64, 23.07], [-4.3, 0.03, 25.17], [-6.48, -10.67, 25.23], [-6.54, -9.22, 27.45], [-8.64, -7.61, 27.58], [-4.34, -0.08, 29.35], [-2.02, 1.34, 29.59], [-8.65, -5.65, 8.45], [-10.81, -4.37, 7.67], [-10.8, -3.08, 10.01], [-8.64, -1.54, 10.14], [-4.32, -12.2, 12.28], [-10.8, -4.56, 12.24], [-10.8, -3.05, 14.43], [-4.32, -7.64, 14.43], [0.0, 0.0, 16.59], [-10.8, -4.58, 16.59], [-10.8, -3.05, 18.75], [-4.32, -7.64, 18.75], [0.0, 0.0, 20.91], [-10.8, -4.58, 20.91], [-10.8, -3.05, 23.07], [-4.32, -7.64, 23.07], [-4.32, -12.19, 25.21], [-10.81, -4.56, 25.27], [-10.86, -2.93, 27.39], [-4.44, -7.6, 27.4], [-12.49, -6.26, 29.65], [-10.87, -4.13, 29.76], [-2.95, -1.93, 42.73], [-5.11, -2.95, 41.2], [-2.95, -1.93, 39.55], [-5.11, -2.95, 37.97], [-2.95, -1.93, 36.35], [-5.13, -2.96, 34.78], [-2.95, -1.88, 33.36], [-4.07, -2.4, 30.87], [-6.19, -0.91, 42.73], [-8.35, -1.93, 41.2], [-6.19, -0.92, 39.55], [-8.35, -1.93, 37.97], [-6.19, -0.92, 36.35], [-8.3, -1.96, 34.66], [-6.03, -1.02, 32.93], [-8.28, -1.91, 31.46], [-9.43, 0.1, 42.73], [-2.95, -7.02, 41.2], [-9.43, 0.1, 39.55], [-2.95, -7.03, 37.97], [-9.43, 0.1, 36.35], [-2.99, -7.07, 34.69], [-9.61, -0.05, 33.09], [-3.26, -7.18, 31.56], [-4.03, -4.99, 42.73], [-6.19, -6.01, 41.2], [-4.03, -4.99, 39.55], [-6.19, -6.01, 37.97], [-4.03, -4.99, 36.35], [-6.16, -5.96, 34.77], [-4.1, -4.92, 32.97], [-6.24, -6.32, 31.42], [-7.27, -3.97, 42.73], [-9.43, -4.99, 41.2], [-7.27, -3.97, 39.55], [-9.43, -4.99, 37.97], [-7.27, -3.97, 36.35], [-9.48, -4.99, 34.69], [-7.16, -3.98, 33.14], [-8.71, -4.85, 31.15], [-10.51, -2.95, 42.73], [-4.03, -10.08, 41.2], [-10.51, -2.95, 39.55], [-4.03, -10.08, 37.97], [-10.51, -2.95, 36.35], [-3.85, -10.12, 34.62], [-10.43, -3.07, 32.89], [-4.29, -9.91, 31.56], [-5.11, -8.04, 42.73], [-7.27, -9.06, 41.2], [-5.11, -8.04, 39.55], [-7.27, -9.06, 37.97], [-5.11, -8.04, 36.35], [-7.43, -9.06, 34.73], [-5.21, -8.04, 33.3], [-7.15, -9.08, 31.57], [-8.35, -7.02, 42.73], [-6.19, 4.18, 41.2], [-8.35, -7.02, 39.55], [-6.19, 4.18, 37.97], [-8.35, -7.03, 36.35], [-6.16, 4.24, 34.76], [-8.37, -6.98, 33.11], [-6.98, 3.87, 31.02], [-11.59, -6.01, 42.73], [-0.79, -0.91, 41.2], [-11.59, -6.01, 39.55], [-0.79, -0.92, 37.97], [-11.59, -6.01, 36.35], [-0.69, -0.85, 34.8], [-11.47, -6.09, 32.83], [-0.9, -1.01, 31.69], [-1.87, 1.12, 42.73], [-4.03, 0.1, 41.2], [-1.87, 1.12, 39.55], [-4.03, 0.1, 37.97], [-1.87, 1.12, 36.35], [-4.12, 0.2, 34.71], [-1.78, 1.17, 33.31], [-3.78, 0.22, 31.8], [-5.11, 2.14, 42.73], [-7.27, 1.12, 41.2], [-5.11, 2.14, 39.55], [-7.27, 1.12, 37.97], [-5.11, 2.14, 36.35], [-7.24, 1.01, 34.68], [-5.24, 2.31, 32.94], [-7.55, 1.06, 31.81], [-8.35, 3.16, 42.73], [-1.87, -3.97, 41.2], [-8.35, 3.16, 39.55], [-1.87, -3.97, 37.97], [-8.35, 3.16, 36.35], [-1.93, -4.04, 34.76], [-8.32, 3.19, 33.36], [-1.74, -3.77, 31.87]], "relaxed_positions_A": [[-4.33, -5.65, 8.45], [-6.49, -4.37, 7.67], [-6.48, -3.08, 10.01], [-4.32, -1.54, 10.14], [-8.64, -6.1, 12.28], [-6.48, -4.56, 12.24], [-6.48, -3.05, 14.43], [-8.64, -1.53, 14.43], [-8.64, -6.11, 16.59], [-6.48, -4.58, 16.59], [-6.48, -3.05, 18.75], [-8.64, -1.53, 18.75], [-8.64, -6.11, 20.91], [-6.48, -4.58, 20.91], [-6.48, -3.05, 23.07], [-8.64, -1.53, 23.07], [-8.65, -6.13, 25.3], [-6.5, -4.6, 25.23], [-6.53, -3.07, 27.38], [-8.65, -1.51, 27.38], [-8.92, -7.34, 30.32], [-6.26, -3.92, 29.92], [-4.33, 0.46, 8.45], [-6.49, 1.74, 7.67], [-6.48, 3.03, 10.01], [-8.64, -7.65, 10.14], [-8.64, 0.01, 12.28], [-6.48, 1.55, 12.24], [-6.48, 3.05, 14.43], [-8.64, 4.58, 14.43], [-8.64, 0.0, 16.59], [-6.48, 1.53, 16.59], [-6.48, 3.05, 18.75], [-8.64, 4.58, 18.75], [-8.64, 0.0, 20.91], [-6.48, 1.53, 20.91], [-6.48, 3.05, 23.07], [-8.64, 4.58, 23.07], [-8.65, 0.0, 25.21], [-6.48, 1.5, 25.17], [-6.44, 3.14, 27.2], [-8.61, 4.61, 27.34], [-8.65, -0.07, 29.61], [-6.44, 1.55, 29.3], [-8.65, 0.46, 8.45], [-2.17, -4.37, 7.67], [-2.16, -3.08, 10.01], [-8.64, 4.57, 10.14], [-4.32, -6.1, 12.28], [-2.16, -4.56, 12.24], [-2.16, -3.05, 14.43], [-4.32, -1.53, 14.43], [-4.32, -6.11, 16.59], [-2.16, -4.58, 16.59], [-2.16, -3.05, 18.75], [-4.32, -1.53, 18.75], [-4.32, -6.11, 20.91], [-2.16, -4.58, 20.91], [-2.16, -3.05, 23.07], [-4.32, -1.53, 23.07], [-4.34, -6.11, 25.23], [-2.16, -4.6, 25.2], [-2.14, -3.04, 27.32], [-4.34, -1.59, 27.25], [-4.48, -6.03, 29.5], [-2.21, -4.65, 29.39], [-4.33, -11.76, 8.45], [-6.49, -10.48, 7.67], [-6.48, -9.19, 10.01], [-4.32, -7.65, 10.14], [-4.32, 0.01, 12.28], [-6.48, -10.67, 12.24], [-6.48, -9.16, 14.43], [-8.64, -7.64, 14.43], [-4.32, 0.0, 16.59], [-2.16, 1.53, 16.59], [-6.48, -9.16, 18.75], [-8.64, -7.64, 18.75], [-4.32, 0.0, 20.91], [-2.16, 1.53, 20.91], [-6.48, -9.16, 23.07], [-8.64, -7.64, 23.07], [-4.31, 0.03, 25.17], [-6.49, -10.67, 25.23], [-6.55, -9.22, 27.45], [-8.63, -7.59, 27.57], [-4.38, -0.14, 29.42], [-2.04, 1.33, 29.6], [-8.65, -5.65, 8.45], [-10.81, -4.37, 7.67], [-10.8, -3.08, 10.01], [-8.64, -1.54, 10.14], [-4.32, -12.2, 12.28], [-10.8, -4.56, 12.24], [-10.8, -3.05, 14.43], [-4.32, -7.64, 14.43], [0.0, 0.0, 16.59], [-10.8, -4.58, 16.59], [-10.8, -3.05, 18.75], [-4.32, -7.64, 18.75], [0.0, 0.0, 20.91], [-10.8, -4.58, 20.91], [-10.8, -3.05, 23.07], [-4.32, -7.64, 23.07], [-4.33, -12.18, 25.2], [-10.8, -4.56, 25.27], [-10.85, -2.96, 27.4], [-4.43, -7.63, 27.39], [-12.54, -6.33, 29.64], [-10.87, -4.25, 29.72], [-2.93, -1.92, 42.8], [-5.09, -2.94, 41.27], [-2.92, -1.92, 39.62], [-5.09, -2.94, 38.04], [-2.93, -1.93, 36.42], [-5.11, -2.96, 34.81], [-2.93, -1.88, 33.41], [-4.2, -2.42, 30.99], [-6.17, -0.91, 42.8], [-8.33, -1.92, 41.27], [-6.16, -0.91, 39.62], [-8.33, -1.93, 38.04], [-6.17, -0.91, 36.42], [-8.29, -1.95, 34.67], [-6.01, -1.02, 32.96], [-8.28, -1.87, 31.48], [-9.41, 0.11, 42.8], [-2.93, -7.01, 41.27], [-9.4, 0.11, 39.62], [-2.93, -7.02, 38.04], [-9.41, 0.11, 36.42], [-2.95, -7.07, 34.7], [-9.59, -0.01, 33.08], [-3.25, -7.17, 31.55], [-4.01, -4.98, 42.8], [-6.17, -6.0, 41.27], [-4.0, -4.98, 39.62], [-6.17, -6.0, 38.04], [-4.01, -4.98, 36.42], [-6.15, -5.95, 34.77], [-4.08, -4.89, 32.98], [-6.22, -6.34, 31.45], [-7.25, -3.96, 42.8], [-9.41, -4.98, 41.27], [-7.24, -3.96, 39.62], [-9.41, -4.98, 38.04], [-7.25, -3.96, 36.42], [-9.45, -4.97, 34.69], [-7.12, -3.96, 33.12], [-8.68, -4.83, 31.15], [-10.49, -2.94, 42.8], [-4.01, -10.07, 41.27], [-10.48, -2.94, 39.62], [-4.01, -10.07, 38.04], [-10.49, -2.94, 36.42], [-3.8, -10.14, 34.62], [-10.42, -3.07, 32.87], [-4.27, -9.91, 31.54], [-5.09, -8.03, 42.8], [-7.25, -9.05, 41.27], [-5.08, -8.03, 39.62], [-7.25, -9.05, 38.04], [-5.09, -8.03, 36.42], [-7.42, -9.04, 34.74], [-5.18, -8.04, 33.31], [-7.15, -9.09, 31.59], [-8.33, -7.02, 42.8], [-6.17, 4.19, 41.27], [-8.32, -7.02, 39.62], [-6.17, 4.18, 38.04], [-8.33, -7.02, 36.42], [-6.13, 4.25, 34.78], [-8.35, -6.98, 33.1], [-6.95, 3.83, 31.0], [-11.57, -6.0, 42.8], [-0.77, -0.91, 41.27], [-11.56, -6.0, 39.62], [-0.77, -0.91, 38.04], [-11.57, -6.0, 36.42], [-0.65, -0.84, 34.8], [-11.41, -6.1, 32.8], [-0.86, -0.99, 31.74], [-1.85, 1.13, 42.8], [-4.01, 0.11, 41.27], [-1.84, 1.13, 39.62], [-4.01, 0.11, 38.04], [-1.85, 1.13, 36.42], [-4.11, 0.23, 34.75], [-1.76, 1.19, 33.33], [-3.76, 0.19, 31.84], [-5.09, 2.15, 42.8], [-7.25, 1.13, 41.27], [-5.08, 2.15, 39.62], [-7.25, 1.13, 38.04], [-5.09, 2.15, 36.42], [-7.22, 0.99, 34.7], [-5.23, 2.3, 32.95], [-7.52, 1.07, 31.8], [-8.33, 3.17, 42.8], [-1.85, -3.96, 41.27], [-8.32, 3.17, 39.62], [-1.85, -3.96, 38.04], [-8.33, 3.17, 36.42], [-1.89, -4.05, 34.77], [-8.29, 3.17, 33.37], [-1.74, -3.73, 31.84]], "largest_force_eV_per_A": 0.038}, "notes_on_the_results": {"known_limit": "Against measurements of liquid metals on crystals with a gap, this method's works of separation did worse than predicting no change. They are those of ideal, clean faces, and can be many times the measured ones, above all on diamond, SiC and nitrides. Our DFT code often warns that a k-mesh, which is shifted off Γ, lacks the crystal's symmetry. For 107 bulk crystals with that warning, the HSE06 gaps were within 0.1 eV of VASP's. Its effect on the slabs is untested. ", "warnings": ["The joined cell has rearranged, moving an atom of Ga in GaSb by 1.5 Å, and another search could end elsewhere.", "The crystals have begun to react or mix, and the values include that. These atoms have lost at least half of their shortest bonds to their own crystal, and are bonded to the other: 1 Ga of GaSb (from Sb to Ag)."]}, "run_times": ["structure search with the learned potential PET-MAD and D3 (206 atoms): 311 s on 16 vCPUs (AMD EPYC).", "r²SCAN+rVV10 potentials and edges of a bulk crystal in our DFT code (2 atoms): 4 s on 16 vCPUs (AMD EPYC).", "HSE06 band edges of a bulk crystal in our DFT code (2 atoms): 8 s on 16 vCPUs (AMD EPYC).", "r²SCAN+rVV10 relaxation of a slab in our DFT code, 5 runs (96 to 206 atoms): 124 to 983 s each on 16 vCPUs (AMD EPYC).", "r²SCAN+rVV10 single point of a slab in our DFT code, 2 runs (206 atoms): 478 to 599 s each on 60 vCPUs (Intel Xeon).", "r²SCAN+rVV10 single point of a slab in our DFT code, 3 runs (96 to 110 atoms): 99 to 385 s each on 16 vCPUs (AMD EPYC, Intel Xeon)."]}